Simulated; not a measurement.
{"formula": "PbP6N12H4", "space_group": "Fmm2", "property": "band gap", "method": {"name": "HSE06, without phonons or spin–orbit coupling, but for the values that name the coupling", "program": "dft", "known_error": "In our tests on 56 compounds of Tl, Pb or Bi, HSE06 without spin–orbit coupling missed the measured gap by 0.5 eV on average, and was usually too wide."}, "notes": ["The change that spin–orbit coupling makes to the gap is from HSE06 made self-consistent with it.", "In our tests on 16 gaps under 4 eV, HSE06 with the coupling was 0.2 eV narrower than measured on average, and it can be 1 eV narrower in an ionic crystal.", "Coordinates of k are in the reciprocal axes of the conventional cell."], "values": {"band_gap_eV": 4.92, "gap_type": "indirect", "valence_top_at": "Γ", "conduction_bottom_at": "zone-boundary point k = (1, 1, 0)", "least_direct_gap_eV": 5.08, "least_direct_gap_at": "zone-boundary point k = (0, 1, 0)", "band_gap_with_spin_orbit_eV": 4.21, "least_direct_gap_with_spin_orbit_eV": 4.35}, "structure": {"cell": {"a": 8.708, "b": 23.028, "c": 4.949}, "sites": [["Pb", "4a", 0, 0, 0.002], ["P", "8c", 0, 0.2145, 0.4437], ["P", "16e", 0.1633, 0.0984, 0.4918], ["N", "8c", 0, 0.0727, 0.5809], ["N", "8c", 0, 0.2285, 0.125], ["N", "16e", 0.148, 0.1717, 0.5187], ["N", "16e", 0.1993, 0.0788, 0.1858], ["H", "16e", 0.2475, 0.1916, 0.0072]], "relaxed_in": "r²SCAN", "starting_structure": "a guess, made by putting other elements into another crystal's structure, and relaxing or resizing it with learned potentials"}, "ground_state": {"method": "r²SCAN", "program": "dft", "energy_above_hull_meV_per_atom": 0, "band_gap_eV": 4.24, "band_gap_with_spin_orbit_eV": 3.52, "magnetic_order": "none"}, "run_times": {"this_property": ["HSE06 single point (23 atoms, 4×4×4 k-mesh): 23 s on 16 vCPUs (AMD EPYC).", "HSE06 single point with band energies (23 atoms, 15 k-points, bands at 3 k-points): 16 s on 16 vCPUs (AMD EPYC).", "HSE06+SOC single point with band energies (23 atoms, 15 k-points, bands at 3 k-points): 92 s on 16 vCPUs (AMD EPYC).", "Together these used 35 vCPU-minutes."]}}